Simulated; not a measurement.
{"series": "added HX (0.9 per nm², or 1/4 for each (1×1) cell of the unreconstructed face), on hydroxylated monoclinic HfO₂(001), with 7.6 bridging OH per nm²", "what_changes": "the halogen X", "about": "These values are gathered from the members' own records, and the series may have further members that aren't given here. A pair of members is compared in the methods that have both. The methods disagree on it if two put it in opposite orders, each by more than any stated margin, and it's otherwise too close to tell if one is within that margin. Signs are counted likewise. A percentage is null where the mean size is within the margin. Agreement between methods doesn't show that they're right.", "quantities": [{"quantity": "the mean energy of HX(g) → HX(surface, split or whole), in eV", "methods_and_checks": ["r²SCAN+rVV10, on the lowest structures that a search on learned potentials and DFT's relaxations found. A mean or a change counts from the starting surface. RPBE, rev-vdW-DF2 and HSE06 are single points on the r²SCAN+rVV10 structures and lattice, and of those only rev-vdW-DF2 has dispersion. The cell keeps the untreated lattice, so a modified layer can be strained. Energies have no zero-point, thermal or spin–orbit terms, and none is a barrier. These values haven't been checked against measurements."], "members": [{"member": "F", "note": "The added atoms lie on the surface, and break none of its back bonds. Still whole: 0 of the 1 HF.", "r²SCAN+rVV10": -1.67, "RPBE": -0.9, "rev-vdW-DF2": -1.43, "HSE06": -1.32}, {"member": "Cl", "note": "The added atoms lie on the surface, and break none of its back bonds. Still whole: 0 of the 1 HCl.", "r²SCAN+rVV10": -1.72, "RPBE": -0.8, "rev-vdW-DF2": -1.47, "HSE06": -1.35}], "agreement": {"margin": 0.03, "all methods": {"on_each_member's_sign": {"agree": 2, "disagree": 0}, "on_each_pair's_order": {"agree": 0, "disagree": 1}}, "RPBE against r²SCAN+rVV10": {"on_each_member's_sign": {"agree": 2, "disagree": 0}, "on_each_pair's_order": {"agree": 0, "disagree": 1}, "mean_difference": 0.845, "mean_absolute_difference_as_percent_of_the_mean_size": 49.9, "mean_absolute_difference_in_changes_between_members_as_percent_of_their_mean_size": 300.0}, "rev-vdW-DF2 against r²SCAN+rVV10": {"on_each_member's_sign": {"agree": 2, "disagree": 0}, "on_each_pair's_order": {"agree": 1, "disagree": 0}, "mean_difference": 0.245, "mean_absolute_difference_as_percent_of_the_mean_size": 14.5, "mean_absolute_difference_in_changes_between_members_as_percent_of_their_mean_size": 20.0}, "HSE06 against r²SCAN+rVV10": {"on_each_member's_sign": {"agree": 2, "disagree": 0}, "on_each_pair's_order": {"agree": 0, "disagree": 0, "too_close_to_tell": 1}, "mean_difference": 0.36, "mean_absolute_difference_as_percent_of_the_mean_size": 21.2, "mean_absolute_difference_in_changes_between_members_as_percent_of_their_mean_size": 40.0}}}, {"quantity": "the rise of the vacuum level over the slab's inside, in eV", "methods_and_checks": ["r²SCAN+rVV10, on the lowest structures that a search on learned potentials and DFT's relaxations found. A mean or a change counts from the starting surface. RPBE, rev-vdW-DF2 and HSE06 are single points on the r²SCAN+rVV10 structures and lattice, and of those only rev-vdW-DF2 has dispersion. The cell keeps the untreated lattice, so a modified layer can be strained. Energies have no zero-point, thermal or spin–orbit terms, and none is a barrier. These values haven't been checked against measurements."], "members": [{"member": "F", "r²SCAN+rVV10": -0.28, "RPBE": -0.25, "rev-vdW-DF2": -0.27, "HSE06": -0.29}, {"member": "Cl", "r²SCAN+rVV10": -0.02, "RPBE": 0.01, "rev-vdW-DF2": -0.02, "HSE06": -0.04}], "agreement": {"margin": 0.03, "all methods": {"on_each_member's_sign": {"agree": 1, "disagree": 0, "too_close_to_tell": 1}, "on_each_pair's_order": {"agree": 1, "disagree": 0}}, "RPBE against r²SCAN+rVV10": {"on_each_member's_sign": {"agree": 1, "disagree": 0, "too_close_to_tell": 1}, "on_each_pair's_order": {"agree": 1, "disagree": 0}, "mean_difference": 0.03, "mean_absolute_difference_as_percent_of_the_mean_size": 20.0, "mean_absolute_difference_in_changes_between_members_as_percent_of_their_mean_size": 0.0}, "rev-vdW-DF2 against r²SCAN+rVV10": {"on_each_member's_sign": {"agree": 1, "disagree": 0, "too_close_to_tell": 1}, "on_each_pair's_order": {"agree": 1, "disagree": 0}, "mean_difference": 0.005, "mean_absolute_difference_as_percent_of_the_mean_size": 3.3, "mean_absolute_difference_in_changes_between_members_as_percent_of_their_mean_size": 3.8}, "HSE06 against r²SCAN+rVV10": {"on_each_member's_sign": {"agree": 1, "disagree": 0, "too_close_to_tell": 1}, "on_each_pair's_order": {"agree": 1, "disagree": 0}, "mean_difference": -0.015, "mean_absolute_difference_as_percent_of_the_mean_size": 10.0, "mean_absolute_difference_in_changes_between_members_as_percent_of_their_mean_size": 3.8}}}, {"quantity": "the energy to take off H₂O(g), in eV", "methods_and_checks": ["r²SCAN+rVV10. Each value is one local removal from the lowest structure that a search found, with ligands from within 5 Å. What stays behind was only relaxed, so a value is an upper bound, and can jump by several eV between members with the atom that was within reach and how well its hole heals. All the methods share those structures, so their agreement doesn't make such a jump a trend in etching. None has been checked against a measurement. RPBE, rev-vdW-DF2 and HSE06 are single points on the r²SCAN+rVV10 structures and lattice, and of those only rev-vdW-DF2 has dispersion. The cell keeps the untreated lattice, so a modified layer can be strained. Energies have no zero-point, thermal or spin–orbit terms, and none is a barrier."], "members": [{"member": "F", "note": "Bonds cut: 2 Hf–O and 1 O–H. It had 1 of its 2 ligands, and took 1 from other atoms. With the rest in its lowest known form it would be 1.21 eV in r²SCAN+rVV10.", "r²SCAN+rVV10": 1.52, "RPBE": 0.63, "rev-vdW-DF2": 1.32, "HSE06": 1.16}, {"member": "Cl", "note": "Bonds cut: 2 Hf–O and 1 O–H. It had 1 of its 2 ligands, and took 1 from other atoms. With the rest in its lowest known form it would be 1.80 eV in r²SCAN+rVV10.", "r²SCAN+rVV10": 2.03, "RPBE": 0.84, "rev-vdW-DF2": 1.7, "HSE06": 1.61}], "agreement": {"margin": 0.03, "all methods": {"on_each_member's_sign": {"agree": 2, "disagree": 0}, "on_each_pair's_order": {"agree": 1, "disagree": 0}}, "RPBE against r²SCAN+rVV10": {"on_each_member's_sign": {"agree": 2, "disagree": 0}, "on_each_pair's_order": {"agree": 1, "disagree": 0}, "mean_difference": -1.04, "mean_absolute_difference_as_percent_of_the_mean_size": 58.6, "mean_absolute_difference_in_changes_between_members_as_percent_of_their_mean_size": 58.8}, "rev-vdW-DF2 against r²SCAN+rVV10": {"on_each_member's_sign": {"agree": 2, "disagree": 0}, "on_each_pair's_order": {"agree": 1, "disagree": 0}, "mean_difference": -0.265, "mean_absolute_difference_as_percent_of_the_mean_size": 14.9, "mean_absolute_difference_in_changes_between_members_as_percent_of_their_mean_size": 25.5}, "HSE06 against r²SCAN+rVV10": {"on_each_member's_sign": {"agree": 2, "disagree": 0}, "on_each_pair's_order": {"agree": 1, "disagree": 0}, "mean_difference": -0.39, "mean_absolute_difference_as_percent_of_the_mean_size": 22.0, "mean_absolute_difference_in_changes_between_members_as_percent_of_their_mean_size": 11.8}}}]}